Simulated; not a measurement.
{"material": "P4₂/mnm TaO₂(100) on I4/mmm SrO₂(001)", "family": "metals on semiconductors and insulators", "design": {"substrate": "SrO2", "film": "TaO2", "fit": 1}, "method": "One abrupt interface between two stoichiometric slabs in vacuum, at 0 K, with the film strained to the substrate. Indices are on the axes of each space group's standard setting. Each crystal was relaxed beforehand in r²SCAN+rVV10 in VASP. The learned potential PET-MAD ranked its faces and endings, and with D3 chose the arrangement, and but for magnetic metals and some other magnets set the film's thinning and inner displacements and each slab's far face, which DFT holds as they are. r²SCAN+rVV10 in our DFT code (PAW, 480 eV, dipole correction) relaxed up to 6 Å on each side of the interface, and the same atoms of each slab alone, for up to three pairs of endings. The values are those of the pair with the highest work of separation less the cost of its two cuts, which is the potential's less what the bare slabs gain in DFT. Band edges are those of the unstrained bulk crystals in HSE06, plus any spin–orbit shift from r²SCAN in VASP, lined up by the atoms' potentials in each slab's middle, and followed to the interface along any field there.", "check_against_measurements": {"summary": "The barriers were compared with published measurements on 249 pairs, whatever face was measured and with a pair's two barriers related by its measured gap, and were 0.45 eV off for electrons and 0.53 for holes (root mean square), with the largest misses on wide gaps. Their differences between two substrates under one metal beat predicting none, though for electrons only narrowly without the gaps of over 5 eV, but those between two metals on one substrate didn't: they were 0.44 eV off against 0.38, though 70% of those measured at 0.2 eV or more had the right sign. The works were compared with those of 62 pairs, mostly from liquid drops on ceramics or glass and then raised by 28% (the median by which the solid metals' calculated surface energies exceed their liquids' measured surface tensions), and were 0.76 J/m² too high on average, most of all on nitrides, SiC and diamond, and their differences were worse than predicting none (1.04 against 0.54 J/m²). The dipole is unchecked. Where two metals' barriers were calculated to differ by 0.65 eV or more, the measured difference was typically a third of that, so a ranking of metals is the calculation's, and may not hold in real contacts. The 25 electron barriers that were calculated at 0.6 eV or less, with 1.5 eV or more for holes, were 0.5 eV too low on average. About a fifth of the library was added after this comparison: most of its magnets, ordered alloys and semimetals, every crystal of over 24 atoms, and those with Pr, Nd or a noble gas. Eleven electron barriers with those metals, seven of them Cr's, were then 0.77 eV off, or 0.43 without Cr on BN, which was 2.2 eV too low. Three more were stopped unfinished.", "properties": {"electron barrier": {"bar": "missed, with an error in a change of substrate of 0.63 eV, against a bar of 0.40 and 1.31 for predicting no change", "least_change_taken_as_resolved": "0.65 eV"}, "hole barrier": {"bar": "missed, with an error in a change of substrate of 0.80 eV, against a bar of 0.40 and 1.71 for predicting no change", "least_change_taken_as_resolved": "0.8 eV"}}, "failed": {"a barrier's change between two metals on one substrate": "an error of 0.44 eV, against a bar of 0.40 and 0.38 for predicting no change", "work of separation": "an error in a change of 1.04 J/m², against a bar of 0.45 and 0.54 for predicting no change"}}, "known_limit": "Against measurements of liquid metals on crystals with a gap, this method's works of separation did worse than predicting no change. They are those of ideal, clean faces, and can be many times the measured ones, above all on diamond, SiC and nitrides. Our DFT code often warns that a k-mesh, which is shifted off Γ, lacks the crystal's symmetry. For 107 bulk crystals with that warning, the HSE06 gaps were within 0.1 eV of VASP's. Its effect on the slabs is untested.", "warnings": ["Nothing tests how far the two crystals would react in time, or whether this interface could be grown. Other faces, endings or oxygen contents can give very different values."], "caution": "Some of these results are doubtful; see the notes after them.", "substrate": {"formula": "SrO2", "space_group": "I4/mmm", "lattice_lengths_A": [3.532, 3.532, 6.64], "face": "(001)", "cells_in_the_ending": 1, "outer_planes_before_relaxing": "O, Sr at 0.7 Å, O at 1.5 Å", "on_the_relaxed_bare_face": "each element's outermost atom lies at a depth of 0.0 Å for O and 0.8 Å for Sr", "hse06_gap_eV": 4.7, "r2scan_rvv10_gap_without_spin_orbit_coupling_eV": 3.46, "spin_orbit_coupling_included": true, "bare_ionisation_energy_eV": 5.97, "bare_electron_affinity_eV": 1.27}, "film": {"formula": "TaO2", "space_group": "P4_2/mnm", "lattice_lengths_A": [4.948, 4.948, 2.853], "face": "(100)", "cells_in_the_ending": 1, "outer_planes_before_relaxing": "O, Ta at 1.1 Å, O at 2.1 Å, O at 2.5 Å", "on_the_relaxed_bare_face": "each element's outermost atom lies at a depth of 0.0 Å for O and 1.3 Å for Ta", "note": "The lattice lengths are the unstrained crystal's, and the bare levels the strained film's.", "bare_work_function_eV": 4.56}, "fit": "5 cells of TaO₂(100) on 6 of SrO₂(001), with [01-2] along [120], in 74.8 Å² and 183 atoms; the film is strained by +4.9% and +1.0% in the plane and −4.3% along its normal", "values": {"electron_barrier_eV": 3.37, "hole_barrier_eV": 1.33, "work_of_separation_J_per_m2": 0.32, "shortest_distance_across_A": 2.45, "interface_dipole_eV": -0.08}, "standard_errors": {}, "definitions": {"electron_barrier_eV": "The substrate's conduction edge less the Fermi level.", "hole_barrier_eV": "The Fermi level less the substrate's valence edge.", "work_of_separation_J_per_m2": "The energy to part the interface into two relaxed slabs, with the film still strained.", "shortest_distance_across_A": "The shortest distance between an atom of the substrate and one of the film.", "interface_dipole_eV": "How far joining raises the film's levels against the substrate's, from where a common vacuum level puts them."}, "search": ["the learned potential PET-MAD, with D3's dispersion, relaxed 32 placings, and has a work of separation of 0.30 J/m² for this one", "SrO₂ ends, before relaxing and in one cell of its face, in O, Sr at 0.7 Å, O at 1.5 Å", "TaO₂ ends, before relaxing and in one cell of its face, in O, Ta at 1.1 Å, O at 2.1 Å, O at 2.5 Å"], "other_endings": [], "bonding": "shortest distance across 2.45 Å (O–O, the film's atom first); contacts within 1.17 times their covalent radii and 0.7 Å of both atoms' shortest: O–Sr 4.0 per nm² at 2.71–2.82 Å", "structure": {"cell_A": [[3.532, 7.063, 0.0], [-7.063, 7.063, 0.0], [0.0, 0.0, 46.08]], "symbols": "O Sr O O Sr O O Sr O O Sr O O Sr O O Sr O O Sr O O Sr O O Sr O O Sr O O Sr O O Sr O O Sr O O Sr O O Sr O O Sr O O Sr O O Sr O O Sr O O Sr O O Sr O O Sr O O Sr O O Sr O O Sr O O Sr O O Sr O O Sr O O Sr O O Sr O O Sr O O Sr O O Sr O O Sr O O Sr O O Sr O O Ta O O Ta O O Ta O O Ta O O Ta O O Ta O O Ta O O Ta O O Ta O O Ta O O Ta O O Ta O O Ta O O Ta O O Ta O O Ta O O Ta O O Ta O O Ta O O Ta O O Ta O O Ta O O Ta O O Ta O O Ta O", "substrate_atoms": 108, "positions_from_the_learned_potential_A": [[-0.0, 7.06, 7.0], [-1.77, 5.29, 7.8], [-0.0, 7.06, 8.51], [-1.78, 5.3, 10.35], [-0.0, 10.6, 11.1], [-1.77, 5.3, 11.84], [-3.53, 3.53, 13.67], [-1.77, 5.3, 14.41], [-3.53, 3.53, 15.16], [-1.77, 5.3, 16.99], [-3.53, 3.53, 17.73], [-1.77, 5.3, 18.48], [-3.53, 3.53, 20.31], [-1.77, 5.3, 21.05], [-3.52, 3.52, 21.79], [-1.78, 5.33, 23.56], [-3.52, 3.55, 24.28], [-1.75, 5.27, 25.06], [-0.0, 10.59, 7.0], [-1.77, 8.82, 7.8], [-0.0, 10.59, 8.51], [-1.78, 8.83, 10.35], [-3.54, 7.06, 11.1], [-1.77, 8.83, 11.84], [-3.53, 7.06, 13.67], [-1.77, 8.83, 14.41], [-3.53, 7.06, 15.16], [-1.77, 8.83, 16.99], [-3.53, 7.06, 17.73], [-1.77, 8.83, 18.48], [-3.53, 7.06, 20.31], [-1.78, 8.83, 21.06], [-3.54, 7.06, 21.8], [-1.77, 8.88, 23.58], [-3.51, 7.1, 24.44], [-1.69, 8.85, 25.08], [-3.54, 7.06, 7.0], [-1.77, 12.35, 7.8], [-3.53, 7.06, 8.51], [-1.78, 12.37, 10.35], [-3.54, 10.6, 11.1], [-1.77, 12.36, 11.84], [-3.53, 10.6, 13.67], [-1.77, 12.36, 14.41], [-3.53, 10.6, 15.16], [-1.77, 12.36, 16.99], [-3.53, 10.6, 17.73], [-1.77, 12.36, 18.48], [-3.53, 10.6, 20.31], [-1.77, 12.37, 21.08], [-3.53, 10.59, 21.8], [-5.29, 5.34, 23.68], [-3.51, 10.61, 24.49], [-5.24, 5.29, 25.18], [-3.54, 10.59, 7.0], [-5.3, 8.82, 7.8], [-3.53, 10.59, 8.51], [-5.31, 8.83, 10.35], [3.53, 7.06, 11.1], [-5.3, 8.83, 11.84], [0.0, 0.0, 13.67], [-5.3, 8.83, 14.41], [0.0, 0.0, 15.16], [-5.3, 8.83, 16.99], [0.0, 0.0, 17.73], [-5.3, 8.83, 18.48], [0.0, 0.0, 20.31], [-5.29, 8.82, 21.08], [-7.05, 7.07, 21.8], [-5.29, 8.82, 23.74], [-3.53, 14.1, 24.5], [-5.3, 8.84, 25.25], [3.53, 7.06, 7.0], [1.76, 5.29, 7.8], [-3.53, 14.12, 8.51], [1.76, 5.3, 10.35], [-0.0, 3.53, 11.1], [1.77, 5.3, 11.84], [0.0, 3.53, 13.67], [1.77, 5.3, 14.41], [0.0, 3.53, 15.16], [1.77, 5.3, 16.99], [0.0, 3.53, 17.73], [1.77, 5.3, 18.48], [0.0, 3.53, 20.31], [1.78, 5.29, 21.07], [0.01, 3.52, 21.8], [1.76, 5.25, 23.64], [-0.01, 3.51, 24.38], [1.71, 5.3, 25.14], [-0.0, 3.52, 7.0], [1.76, 8.82, 7.8], [-0.0, 3.53, 8.51], [1.76, 8.83, 10.35], [-0.0, 7.06, 11.1], [1.77, 8.83, 11.84], [0.0, 7.06, 13.67], [1.77, 8.83, 14.41], [0.0, 7.06, 15.16], [1.77, 8.83, 16.99], [0.0, 7.06, 17.73], [1.77, 8.83, 18.48], [0.0, 7.06, 20.31], [-1.75, 1.76, 21.05], [0.02, 7.06, 21.79], [1.75, 8.79, 23.63], [-0.01, 7.05, 24.28], [1.74, 8.83, 25.13], [-2.5, 4.7, 39.08], [-2.54, 6.19, 37.84], [-2.44, 10.73, 37.03], [-3.98, 5.75, 36.67], [-1.1, 11.14, 35.53], [-2.53, 12.27, 34.53], [-3.18, 4.52, 34.27], [-2.53, 6.19, 33.17], [-2.58, 10.69, 32.09], [-4.05, 5.69, 31.75], [-1.08, 10.95, 30.81], [-2.36, 12.16, 29.77], [-3.27, 4.43, 29.34], [-2.65, 6.24, 28.48], [-3.14, 10.58, 27.36], [-1.79, 1.88, 39.08], [-1.83, 3.37, 37.84], [-1.73, 7.91, 37.03], [0.26, 9.99, 36.67], [-0.39, 8.32, 35.53], [-1.82, 9.45, 34.53], [1.06, 8.75, 34.27], [-1.83, 3.36, 33.17], [-1.88, 7.86, 32.1], [0.3, 9.95, 31.86], [-0.46, 8.3, 30.75], [-1.85, 9.41, 29.62], [0.95, 8.73, 29.31], [-1.63, 3.39, 28.66], [-2.98, 7.55, 27.12], [2.44, 6.12, 39.08], [2.4, 7.6, 37.84], [-1.03, 5.08, 37.03], [0.96, 7.16, 36.67], [0.31, 5.49, 35.53], [-1.11, 6.62, 34.53], [1.77, 5.93, 34.27], [2.41, 7.6, 33.17], [-1.18, 5.05, 32.09], [0.98, 7.21, 31.85], [0.23, 5.65, 30.84], [-1.15, 6.63, 29.65], [1.58, 5.83, 29.31], [2.47, 7.5, 28.55], [-1.6, 4.88, 27.53], [-3.91, 10.35, 39.08], [-3.95, 11.84, 37.84], [-0.32, 2.26, 37.03], [1.67, 4.34, 36.67], [1.02, 2.66, 35.53], [-0.41, 3.8, 34.53], [-4.59, 10.17, 34.27], [-3.95, 11.84, 33.17], [-0.43, 2.25, 32.15], [1.6, 4.42, 31.8], [1.07, 2.55, 30.88], [-0.27, 3.85, 29.88], [-4.66, 10.17, 29.41], [-3.85, 11.93, 28.62], [-0.83, 2.14, 27.52], [-3.21, 7.53, 39.08], [-3.25, 9.02, 37.84], [-3.15, 13.56, 37.03], [-4.69, 8.58, 36.67], [-5.34, 6.9, 35.53], [0.3, 0.97, 34.53], [-3.88, 7.34, 34.27], [-3.24, 9.02, 33.17], [-3.34, 13.48, 32.07], [-4.65, 8.46, 31.91], [-5.47, 6.98, 30.8], [0.24, 1.16, 29.74], [-4.16, 7.29, 29.31], [-3.31, 8.96, 28.44], [3.12, 6.25, 27.24]], "relaxed_positions_A": [[-0.0, 7.06, 7.0], [-1.77, 5.29, 7.8], [-0.0, 7.06, 8.51], [-1.78, 5.3, 10.35], [-0.0, 10.6, 11.1], [-1.77, 5.3, 11.84], [-3.53, 3.53, 13.67], [-1.77, 5.3, 14.41], [-3.53, 3.53, 15.16], [-1.77, 5.3, 16.99], [-3.53, 3.53, 17.73], [-1.77, 5.3, 18.48], [-3.53, 3.53, 20.31], [-1.77, 5.3, 21.04], [-3.52, 3.51, 21.78], [-1.8, 5.31, 23.55], [-3.54, 3.54, 24.23], [-1.78, 5.27, 25.04], [-0.0, 10.59, 7.0], [-1.77, 8.82, 7.8], [-0.0, 10.59, 8.51], [-1.78, 8.83, 10.35], [-3.54, 7.06, 11.1], [-1.77, 8.83, 11.84], [-3.53, 7.06, 13.67], [-1.77, 8.83, 14.41], [-3.53, 7.06, 15.16], [-1.77, 8.83, 16.99], [-3.53, 7.06, 17.73], [-1.77, 8.83, 18.48], [-3.53, 7.06, 20.31], [-1.78, 8.83, 21.04], [-3.55, 7.07, 21.79], [-1.76, 8.87, 23.57], [-3.52, 7.1, 24.36], [-1.68, 8.82, 25.06], [-3.54, 7.06, 7.0], [-1.77, 12.35, 7.8], [-3.53, 7.06, 8.51], [-1.78, 12.37, 10.35], [-3.54, 10.6, 11.1], [-1.77, 12.36, 11.84], [-3.53, 10.6, 13.67], [-1.77, 12.36, 14.41], [-3.53, 10.6, 15.16], [-1.77, 12.36, 16.99], [-3.53, 10.6, 17.73], [-1.77, 12.36, 18.48], [-3.53, 10.6, 20.31], [-1.77, 12.36, 21.07], [-3.54, 10.6, 21.8], [-5.29, 5.32, 23.64], [-3.5, 10.6, 24.47], [-5.23, 5.29, 25.14], [-3.54, 10.59, 7.0], [-5.3, 8.82, 7.8], [-3.53, 10.59, 8.51], [-5.31, 8.83, 10.35], [3.53, 7.06, 11.1], [-5.3, 8.83, 11.84], [0.0, 0.0, 13.67], [-5.3, 8.83, 14.41], [0.0, 0.0, 15.16], [-5.3, 8.83, 16.99], [0.0, 0.0, 17.73], [-5.3, 8.83, 18.48], [0.0, 0.0, 20.31], [-5.29, 8.83, 21.08], [-7.07, 7.07, 21.8], [-5.28, 8.83, 23.7], [-3.53, 14.08, 24.42], [-5.32, 8.84, 25.2], [3.53, 7.06, 7.0], [1.76, 5.29, 7.8], [-3.53, 14.12, 8.51], [1.76, 5.3, 10.35], [-0.0, 3.53, 11.1], [1.77, 5.3, 11.84], [0.0, 3.53, 13.67], [1.77, 5.3, 14.41], [0.0, 3.53, 15.16], [1.77, 5.3, 16.99], [0.0, 3.53, 17.73], [1.77, 5.3, 18.48], [0.0, 3.53, 20.31], [1.77, 5.28, 21.06], [-0.02, 3.51, 21.79], [1.76, 5.22, 23.63], [-0.01, 3.5, 24.34], [1.69, 5.29, 25.13], [-0.0, 3.52, 7.0], [1.76, 8.82, 7.8], [-0.0, 3.53, 8.51], [1.76, 8.83, 10.35], [-0.0, 7.06, 11.1], [1.77, 8.83, 11.84], [0.0, 7.06, 13.67], [1.77, 8.83, 14.41], [0.0, 7.06, 15.16], [1.77, 8.83, 16.99], [0.0, 7.06, 17.73], [1.77, 8.83, 18.48], [0.0, 7.06, 20.31], [-1.76, 1.76, 21.04], [0.02, 7.06, 21.78], [1.74, 8.76, 23.69], [-0.02, 7.03, 24.23], [1.75, 8.83, 25.19], [-2.34, 4.87, 38.98], [-2.38, 6.36, 37.73], [-2.28, 10.9, 36.93], [-3.82, 5.92, 36.57], [-0.94, 11.31, 35.43], [-2.36, 12.44, 34.43], [-3.01, 4.69, 34.17], [-2.37, 6.36, 33.07], [-2.46, 10.84, 31.96], [-3.86, 5.83, 31.73], [-0.93, 11.14, 30.67], [-2.28, 12.42, 29.65], [-3.12, 4.59, 29.16], [-2.45, 6.43, 28.36], [-3.07, 10.66, 27.25], [-1.63, 2.05, 38.98], [-1.67, 3.54, 37.73], [-1.57, 8.08, 36.93], [0.42, 10.16, 36.57], [-0.23, 8.49, 35.43], [-1.66, 9.62, 34.43], [1.22, 8.92, 34.17], [-1.67, 3.53, 33.07], [-1.74, 8.03, 31.97], [0.48, 10.16, 31.72], [-0.3, 8.55, 30.61], [-1.75, 9.58, 29.5], [1.08, 8.9, 29.08], [-1.44, 3.55, 28.48], [-3.02, 7.65, 27.0], [2.6, 6.29, 38.98], [2.56, 7.77, 37.73], [-0.87, 5.25, 36.93], [1.13, 7.33, 36.57], [0.48, 5.66, 35.43], [-0.95, 6.79, 34.43], [1.93, 6.1, 34.17], [2.57, 7.77, 33.07], [-1.0, 5.21, 31.99], [1.17, 7.42, 31.69], [0.42, 5.82, 30.76], [-0.97, 6.81, 29.56], [1.68, 5.98, 29.18], [2.58, 7.62, 28.31], [-1.32, 5.08, 27.44], [-3.75, 10.52, 38.98], [-3.79, 12.01, 37.73], [-0.16, 2.43, 36.93], [1.83, 4.51, 36.57], [1.18, 2.83, 35.43], [-0.25, 3.97, 34.43], [-4.43, 10.34, 34.17], [-3.78, 12.01, 33.07], [-0.28, 2.44, 32.05], [1.76, 4.58, 31.69], [1.18, 2.67, 30.72], [-0.18, 4.01, 29.8], [-4.59, 10.34, 29.27], [-3.74, 12.08, 28.49], [-0.51, 2.31, 27.46], [-3.05, 7.7, 38.98], [-3.09, 9.19, 37.73], [-2.98, 13.73, 36.93], [-4.53, 8.75, 36.57], [-5.17, 7.07, 35.43], [0.46, 1.14, 34.43], [-3.72, 7.51, 34.17], [-3.08, 9.19, 33.07], [-3.13, 13.61, 32.01], [-4.54, 8.74, 31.86], [-5.27, 7.17, 30.77], [0.39, 1.07, 29.61], [-3.88, 7.31, 29.39], [-3.23, 9.08, 28.36], [3.25, 6.37, 27.04]], "largest_force_eV_per_A": 0.049}, "notes_on_the_results": {"warnings": ["The joined cell has rearranged, moving an atom of O in TaO₂ by 1.4 Å, and another search could end elsewhere."]}, "run_times": ["structure search with the learned potential PET-MAD and D3 (183 atoms): 396 s on 16 vCPUs (AMD EPYC).", "r²SCAN+rVV10 potentials and edges of a bulk crystal in our DFT code (3 atoms): 7 s on 16 vCPUs (Intel Xeon).", "HSE06 band edges of a bulk crystal in our DFT code (3 atoms): 8 s on 16 vCPUs (Intel Xeon).", "r²SCAN+rVV10 relaxation of a slab in our DFT code, 3 runs (75 to 183 atoms): 56 to 1,102 s each on 16 vCPUs (AMD EPYC, Intel Xeon).", "r²SCAN+rVV10 single point of a slab in our DFT code, 3 runs (75 to 183 atoms): 63 to 348 s each on 16 vCPUs (AMD EPYC)."]}